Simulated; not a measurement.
{"formula": "CuOs2F12", "space_group": "P-1", "property": "Bader charges", "method": {"name": "r²SCAN+U+rVV10 (U = 3 eV on Cu), with Bader's analysis of the density", "program": "our DFT code", "known_error": "In our tests on over 100 crystals, our DFT code's and VASP's mean charges of an element differed by 0.01 e in the median, and by about 0.3 e at most, in perchlorates, where our DFT code's match a calculation with all the electrons."}, "notes": ["Sites are numbered by element in the order of the structure's list, and are given only where an element's atoms differ by 0.05 e or more.", "A Bader charge is not an oxidation state: in a salt it's usually smaller, and in an alloy it also counts how the atoms share the space.", "Our own script averages the atoms' charges, and gives any maximum of the density on a bond between two like atoms of a non-metal or metalloid to those atoms.", "The values leave out spin–orbit coupling.", "The remaining notes are on the crystal's structure and ground state.", "The magnetic orders were compared without spin–orbit coupling, which is strong on Os, and can change which is lowest.", "r²SCAN+U+rVV10 can choose the wrong magnetic order, or give one to a crystal that really has none."], "caution": "The crystal's structure or ground state is in some doubt; see the notes after the results.", "values": {"mean_charges_e": {"Cu": 1.49, "Os": 2.76, "F": -0.58}, "charges_of_unlike_sites_e": {"F1": -0.54, "F2": -0.65, "F3": -0.52, "F4": -0.65, "F5": -0.51, "F6": -0.64}, "mean_basin_volumes_Å3": {"Cu": 8.7, "Os": 10.4, "F": 13.3}}, "structure": {"cell": {"a": 4.912, "b": 5.323, "c": 8.427, "alpha": 104.04, "beta": 88.9, "gamma": 117.25}, "sites": [["Cu", "1a", 0, 0, 0], ["Os", "2i", 0.2342, 0.4918, 0.741], ["F", "2i", 0.1885, 0.7393, 0.2852], ["F", "2i", 0.2002, 0.7432, 0.9435], ["F", "2i", 0.2123, 0.7367, 0.627], ["F", "2i", 0.2707, 0.251, 0.8752], ["F", "2i", 0.2854, 0.2556, 0.5572], ["F", "2i", 0.3282, 0.2696, 0.2124]], "relaxed_in": "r²SCAN+U+rVV10 (U = 3 eV on Cu)", "starting_structure": "a guess, made by putting other elements into another crystal's structure, and relaxing or resizing it with learned potentials"}, "ground_state": {"method": "r²SCAN+U+rVV10", "program": "our DFT code", "energy_above_hull_meV_per_atom": 0, "magnetic_order": "antiferromagnetic"}, "notes_on_the_results": {"notes": ["The remaining notes are on the crystal's structure and ground state.", "The crystal has moments on Os, which has no U, and in our tests on such compounds the gap in r²SCAN+U+rVV10 was typically a third of HSE06's."]}, "run_times": {"this_property": ["Our DFT code, r²SCAN+U+rVV10 single point with Bader charges (30 atoms, 112 k-points, spin-polarised): 3.0 min on 16 vCPUs (Intel Xeon)."]}}